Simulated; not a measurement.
{"formula": "Fr2Hg3Ge2S8", "space_group": "P-1", "property": "orbital make-up of the electronic states", "method": {"name": "r²SCAN+rVV10, with Löwdin's projections of the states", "program": "our DFT code", "known_error": "In our tests on 61 crystals, our DFT code and VASP agreed within 0.05 eV on a centre and 1 point on a share nine times in ten, but another choice of orbitals often changes a share by 10 to 60% of itself, and typically moves a centre by 0.1 eV, or by 0.3 for an early metal's d and 0.7 for a metal's p."}, "notes": ["Our DFT code projects the states on free atoms' orbitals, made orthogonal by Löwdin's method, and our own script averages over energy, so counts and shares are approximate.", "A shell's centre is the mean energy of the middle 80% of its filled states, over all its element's atoms, and its marks are the means around their 10% and 90% points. Its count includes its share of the bonds, so a formally empty shell has one too.", "Energies are from the valence-band top, and states are counted down to −17 eV. A shell may have gaps between its marks, so its centre is a mean and needn't be a level. Weight in a distant band can pull a mark far out, and the centre too.", "The shares of the highest filled and the lowest empty state are means over any states that are degenerate with them. Those within 0.3 eV can differ, since a flatter band nearby can outweigh that state.", "These states are calculated without spin–orbit coupling, which would split Hg 5d.", "The remaining notes are on the crystal's structure and ground state.", "Nearly all the compounds of Fr from which the hull is built are copies of like elements' compounds, so a missing competing phase is likelier than usual.", "The gap in r²SCAN+rVV10 is typically 20 to 30% too narrow, by our tests."], "caution": "Some of these results are doubtful; see the notes after them.", "structure": {"cell": {"a": 6.633, "b": 7.838, "c": 9.102, "alpha": 107.71, "beta": 92.42, "gamma": 107.71}, "sites": [["Fr", "2i", 0.3935, 0.546, 0.755], ["Hg", "1a", 0, 0, 0], ["Hg", "2i", 0.1931, 0.9293, 0.6155], ["Ge", "2i", 0.2339, 0.8379, 0.2378], ["S", "2i", -0.0013, 0.7063, 0.016], ["S", "2i", 0.1732, 0.6508, 0.3821], ["S", "2i", 0.2108, 0.1177, 0.3738], ["S", "2i", 0.4511, 0.1298, 0.8463]], "relaxed_in": "r²SCAN+rVV10", "starting_structure": "a guess, made by putting other elements into another crystal's structure, with its cell estimated from like compounds, by learned potentials and a fit to DFT's volumes"}, "values": {"filled_shells": {"Hg 5d": {"electrons_per_atom": 9.9, "centre_eV": -6.21, "lower_mark_eV": -7.0, "upper_mark_eV": -5.0}, "Ge 4s": {"electrons_per_atom": 1.2, "centre_eV": -9.85, "lower_mark_eV": -13.9, "upper_mark_eV": -5.7}, "Ge 4p": {"electrons_per_atom": 2.2, "centre_eV": null, "lower_mark_eV": null, "upper_mark_eV": -2.5}, "S 3p": {"electrons_per_atom": 4.8, "centre_eV": -1.9, "lower_mark_eV": -5.5, "upper_mark_eV": -0.4}}, "shares_within_0.3_eV_of_the_valence_band_top_percent": {"S 3p": 92, "Hg 5d": 5, "the rest": 3}, "shares_within_0.3_eV_of_the_conduction_band_bottom_percent": {"S 3p": 31, "Ge 4s": 4, "Hg 5d": 3, "Ge 4p": 3, "the rest": 59}, "shares_of_the_highest_filled_state_percent": {"S 3p": 92, "Hg 5d": 4, "the rest": 4}, "shares_of_the_lowest_empty_state_percent": {"S 3p": 27, "Ge 4s": 4, "Hg 5d": 4, "Ge 4p": 2, "the rest": 63}}, "ground_state": {"method": "r²SCAN+rVV10", "program": "our DFT code", "energy_above_hull_meV_per_atom": 0, "magnetic_order": "none"}, "notes_on_the_results": {"notes": ["Part of Ge 4p lies far down, among the s bands, which pull its lower mark down to −12.4 eV, and can pull its centre too, which comes out at −6.19 eV, so neither is given as a value.", "The rest of the states lies in shells that aren't named, such as most elements' outer s, or in no orbital, as between the atoms. At the conduction-band bottom it is so large that the named shells are a poor description. Most metals' empty p shells aren't projected on, so their neighbours' counts and shares take in part of that weight."]}, "run_times": {"this_property": ["Our DFT code, r²SCAN+rVV10 single point with density of states (15 atoms, 48 k-points, 504-point k-mesh for the density of states): 1.9 min on 16 vCPUs (Intel Xeon)."]}}